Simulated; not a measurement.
{"formula": "RbAuNpS3", "space_group": "Cmcm", "property": "magnetic ordering temperature, exchange couplings and magnons", "method": {"name": "r²SCAN linear response, with a classical Monte Carlo", "program": "The DFT code and UppASD 6.0.2", "known_error": "Our tests had too few crystals with such spins to give its error."}, "notes": ["These values belong to the calculated collinear order, which may well not be the real one, and another order would have others.", "The spins are turned slightly, with all the electrons free to relax, and the energy is mapped on E = −Σ J e·e over pairs of unit vectors, so a positive J favours parallel spins.", "The response is on a k-mesh of 108 points, with 132 empty bands and a smearing of 0.05 eV.", "The Curie–Weiss temperature is much rougher than an ordering temperature, and can have the wrong sign where couplings compete.", "With the same couplings, quantum spins S would have mean-field and Curie–Weiss temperatures (S + 1)/S times as large as these classical ones.", "The remaining notes are on the crystal's structure and ground state.", "A partly filled 5f shell has several states in r²SCAN, and a calculation can end in one that is up to 0.1 eV per atom above the lowest, with another gap and another ranking of the magnetic orders.", "The ground state's moments on neptunium are the spins alone, without the orbital moments that spin–orbit coupling brings. The real moments on neptunium, and their order, may be quite different, or they may vanish.", "r²SCAN puts the filled 5f levels of neptunium too high and the empty ones too low, so the real gap may be much wider than r²SCAN's.", "The ground state leaves out spin–orbit coupling, which may narrow its gap.", "r²SCAN+rVV10 can choose the wrong magnetic order, or give one to a crystal that really has none."], "caution": "Some of these results are doubtful; see the notes after them.", "values": {"curie_temperature_K": null}, "structure": {"cell": {"a": 4.066, "b": 14.463, "c": 10.337}, "sites": [["Rb", "4c", 0, 0.2594, 0.25], ["Au", "4c", 0, 0.5538, 0.25], ["Np", "4a", 0, 0, 0], ["S", "4c", 0, 0.941, 0.25], ["S", "8f", 0, 0.3759, 0.5387]], "relaxed_in": "r²SCAN+rVV10", "starting_structure": "a guess, made by putting other elements into another crystal's structure, and relaxing or resizing it with learned potentials"}, "ground_state": {"method": "r²SCAN+rVV10", "program": "dft", "energy_above_hull_meV_per_atom": 0, "magnetic_order": "ferromagnetic", "kind_of_order_is_decided_in_this_method": false}, "notes_on_the_results": {"notes": ["Because of the f moments of Np, none of the figures below is given as a value.", "In this calculation it is an insulator. Its spins are Np 3.00 μB, with what they induce around them. Spin–orbit coupling is left out, and the functional describes the f moments of Np badly, so what follows may be far from the truth.", "The chief couplings in meV, each with the first atom's number of such neighbours: Np–Np +6.20 (2 at 4.07 Å), +5.38 (2 at 5.17 Å), +0.39 (4 at 6.58 Å), −0.38 (2 at 8.13 Å), −0.04 (4 at 9.46 Å).", "All of one atom's couplings add up to: Np +23.9 meV. The model fades them out between 7 and 14 Å, and each sum is of the faded ones, though the chief couplings are given whole.", "This order isn't quite stable in the model, but cooling it in UppASD finds nothing that is lower by a thousandth of its energy.", "In a classical Monte Carlo (UppASD) it orders at 38 K, against 93 K in mean field. In one direction its order has next to no stiffness, since its layers or chains are hardly coupled or since couplings cancel, and a lone layer or chain of such spins never quite orders. So the Monte Carlo's figure is only an estimate: the temperature at which the order spreads across the finite sample that was simulated, or across one of its layers. Whether and where the real crystal orders would depend on its anisotropy and on quantum fluctuations, which are left out. The Curie–Weiss temperature is +93 K for these classical spins.", "Magnons, by UppASD's linear spin-wave theory without anisotropy: their band is 31 meV wide, and some spins twist almost freely, at least in one direction, so no stiffness is given for the long waves.", "In our tests this response put near neighbours' couplings up to about 4 meV too far in favour of the order that it started from. With couplings as weak as these, that can decide whether the order is stable, and raise its temperature and its magnons' energies and speeds.", "The remaining notes are on the crystal's structure and ground state.", "The magnetic order is undecided, since the states that were compared may fill their orbitals differently.", "An earlier run with moments ended about 38 meV per atom below the ground state that is given, in a state of the electrons that the final runs didn't find again. So the crystal's energy is probably too high by about that, and the differences between its magnetic orders are in doubt."]}, "run_times": {"this_property": ["r²SCAN single point (12 atoms, 81 k-points, spin-polarised, light settings): 3.5 min on 4 vCPUs (Intel Xeon).", "r²SCAN single point with exchange couplings (12 atoms, 108 k-points, spin-polarised): 5.5 min on 16 vCPUs (Intel Xeon).", "UppASD, classical Heisenberg Monte Carlo temperature scan with the model's ground state and spin waves (2 spins and 74 couplings per cell, supercells of some thousands of spins): 24 s on 16 vCPUs (Intel Xeon).", "Together these used 1.8 vCPU-hours."]}}